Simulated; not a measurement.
{"series": "Slip in fcc Cu", "what_changes": "the fault or slip", "about": "These values are gathered from the members' own records, and the series may have further members that aren't given here. A pair of members is compared in the methods that have both. The methods disagree on it if two put it in opposite orders, each by more than any stated margin, and it's otherwise too close to tell if one is within that margin. Signs are counted likewise. A percentage is null where the mean size is within the margin. Agreement between methods doesn't show that they're right.", "quantities": [{"quantity": "the highest energy on the straight path, in mJ/m²", "methods_and_checks": ["r²SCAN relaxed a member in the DFT code, with plane waves and PAW, and any other functional is a single point on that structure, scaled to its own volume but for HSE06 and TASK. The energy of slip hasn't been checked against measurements."], "members": [{"member": "slip by 1/2[1 -1 0] on (1 1 0)", "r2SCAN": 772.0, "PBEsol": 797.0, "RPBE": 635.0, "LDA": 838.0}, {"member": "slip by 1/2[1 -1 0] on (1 1 1)", "r2SCAN": 566.0, "PBEsol": 584.0, "RPBE": 464.0, "LDA": 614.0}, {"member": "slip by 1/2[1 1 0] on (0 0 1)", "r2SCAN": 851.0, "PBEsol": 885.0, "RPBE": 690.0, "LDA": 925.0}, {"member": "slip by 1/6[1 1 -2] on (1 1 1)", "r2SCAN": 187.0, "PBEsol": 191.0, "RPBE": 153.0, "LDA": 202.0}, {"member": "slip by 1/6[1 1 -2] on (1 1 1), beside an intrinsic fault, as in twinning", "r2SCAN": 213.0, "PBEsol": 216.0, "RPBE": 174.0, "LDA": 229.0}], "agreement": {"margin": 5.0, "all methods": {"on_each_member's_sign": {"agree": 5, "disagree": 0}, "on_each_pair's_order": {"agree": 10, "disagree": 0}}, "PBEsol against r2SCAN": {"on_each_member's_sign": {"agree": 5, "disagree": 0}, "on_each_pair's_order": {"agree": 10, "disagree": 0}, "mean_difference": 16.8, "mean_absolute_difference_as_percent_of_the_mean_size": 3.2, "mean_absolute_difference_in_changes_between_members_as_percent_of_their_mean_size": 4.4}, "RPBE against r2SCAN": {"on_each_member's_sign": {"agree": 5, "disagree": 0}, "on_each_pair's_order": {"agree": 10, "disagree": 0}, "mean_difference": -94.6, "mean_absolute_difference_as_percent_of_the_mean_size": 18.3, "mean_absolute_difference_in_changes_between_members_as_percent_of_their_mean_size": 18.7}, "LDA against r2SCAN": {"on_each_member's_sign": {"agree": 5, "disagree": 0}, "on_each_pair's_order": {"agree": 10, "disagree": 0}, "mean_difference": 43.8, "mean_absolute_difference_as_percent_of_the_mean_size": 8.5, "mean_absolute_difference_in_changes_between_members_as_percent_of_their_mean_size": 8.9}}}]}